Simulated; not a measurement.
{"title": "Ordered monolayers of R–SH (R = undec-10-enyl) on bare Ru(0001)", "method": "Plane-wave PAW DFT in VASP 6.6.1, at 0 K with no vibrations. rev-vdW-DF2 relaxed the structures, and r²SCAN+rVV10, optB88-vdW and BEEF-vdW are single points on those. The three vdW-DFs use VASP's recommended PAW datasets at 500 eV, and r²SCAN+rVV10 harder ones at 600 eV. The single points have real-space projectors, a dipole correction and on a metal a finer mesh of k-points than the relaxations. Smearing is Gaussian, of 0.15 eV on a metal and otherwise 0.03, and energies are extrapolated to none. At each density, rigid molecules with extended chains were packed from random starts, the learned potential PET-MAD-S with D3 relaxed and varied the best of those, and DFT relaxed the lowest few. The free molecule is the lowest of up to four conformers, with its chain extended.", "known_errors": "This kind of calculation missed our marks against measured monolayers, each of which was compared at its measured density, or else at the one with the lowest energy per molecule. For 33 layers the change of work function was off by 0.5 to 0.6 eV (69 to 87%, by the functional), mostly too negative, which is about as poor as guessing one value. Only 8 of those were measured from a clean face, and there rev-vdW-DF2 was off by 0.4 eV (56%). The tilts of 22 were off by 23° (109%), mostly too large. The thicknesses of 13 were off by 18%, and the densities of 18 by 19%, both mostly too small. The energies are unchecked. A second, harder search of 55 random layers found a packing over 0.1 eV lower for 3 of them, by up to 0.3 eV (16%). It moved their changes of work function, which depend strongly on the packing, by about 0.14 eV (12%) on average, and by up to 1.6 eV. Finer k-points moved 16 layers' energies by at most 0.02 eV (0.3% on average). The layer is a perfect crystal with at most three molecules in its cell, on a flat face. So small a cell can space the heads unevenly, which overstates a layer's crowding. A real layer has disordered chains, domains and pinholes, and may rebuild the face, as thiolates do on Cu, Ag and Au by binding adatoms. The search started from the stated form of the head, with acidic protons free to move, so another form may be lower. No barrier to forming the layer, or to its falling apart, was calculated. The energies leave out the entropy that a gas loses on binding, and any solvent, so they don't by themselves say which density forms. ", "face": {"name": "bare Ru(0001)", "made": "The slab was cut from the bulk crystal, with 4 atomic layers. The lowest 2 are held at the bulk's places. It keeps the lattice constants of r²SCAN+rVV10, and was relaxed again in each layer's own cell."}, "molecule": {"formula": "C₁₁H₂₂S", "smiles": "SCCCCCCCCCC=C", "R": "undec-10-enyl"}, "equation": "R–SH → RS* + ½ H₂", "notation": "* marks what is on the face, and a negative energy is downhill from the clean face and the gas. A tilt is from the face's normal, and the thickness runs from the clean face's highest atom to each molecule's highest, both other than H, and is averaged over the cell's molecules. The change of work function is that of the vacuum level over the face, against that under the slab.", "layers": [{"molecules_per_nm²": 5.29, "area_per_molecule_Å²": 18.9, "molecules_in_the_cell": 1, "k_points": "10×10", "energy_of_the_equation_per_molecule_eV": {"rev-vdW-DF2": -2.93, "r²SCAN+rVV10": -3.09, "optB88-vdW": -3.15, "BEEF-vdW": -2.47}, "energy_per_area_in_rev-vdW-DF2_eV_per_nm²": -15.5, "change_of_work_function_eV": {"rev-vdW-DF2": -2.07, "r²SCAN+rVV10": -2.03, "optB88-vdW": -2.01, "BEEF-vdW": -1.86}, "work_function_of_the_clean_slab_eV": {"rev-vdW-DF2": 5.35, "r²SCAN+rVV10": 5.16, "optB88-vdW": 5.31, "BEEF-vdW": 5.23}, "tilt_of_each_tail_degrees": [7], "thickness_Å": 15.7, "gauche_bonds_within_the_cell's_tails": 0, "each_molecule's_bonds_to_the_face_Å": ["S–Ru 2.32, S–Ru 2.35, S–Ru 2.35"], "packings_relaxed_with_the_potential": 51, "DFT's_other_packings_above_it_eV_per_molecule": [0.05, 0.09]}, {"molecules_per_nm²": 4.54, "area_per_molecule_Å²": 22.0, "molecules_in_the_cell": 2, "k_points": "5×9", "energy_of_the_equation_per_molecule_eV": {"rev-vdW-DF2": -2.99, "r²SCAN+rVV10": -3.2, "optB88-vdW": -3.24, "BEEF-vdW": -2.31}, "energy_per_area_in_rev-vdW-DF2_eV_per_nm²": -13.6, "change_of_work_function_eV": {"rev-vdW-DF2": -1.68, "r²SCAN+rVV10": -1.65, "optB88-vdW": -1.64, "BEEF-vdW": -1.49}, "work_function_of_the_clean_slab_eV": {"rev-vdW-DF2": 5.34, "r²SCAN+rVV10": 5.16, "optB88-vdW": 5.32, "BEEF-vdW": 5.23}, "tilt_of_each_tail_degrees": [40, 38], "thickness_Å": 12.9, "gauche_bonds_within_the_cell's_tails": 0, "each_molecule's_bonds_to_the_face_Å": ["S–Ru 2.29, S–Ru 2.30, S–Ru 2.33", "S–Ru 2.36, S–Ru 2.37, S–Ru 3.02"], "packings_relaxed_with_the_potential": 80, "DFT's_other_packings_above_it_eV_per_molecule": [0.02]}, {"molecules_per_nm²": 3.97, "area_per_molecule_Å²": 25.2, "molecules_in_the_cell": 1, "k_points": "8×9", "energy_of_the_equation_per_molecule_eV": {"rev-vdW-DF2": -2.99, "r²SCAN+rVV10": -3.22, "optB88-vdW": -3.21, "BEEF-vdW": -2.29}, "energy_per_area_in_rev-vdW-DF2_eV_per_nm²": -11.9, "change_of_work_function_eV": {"rev-vdW-DF2": -2.04, "r²SCAN+rVV10": -2.03, "optB88-vdW": -2.0, "BEEF-vdW": -1.85}, "work_function_of_the_clean_slab_eV": {"rev-vdW-DF2": 5.34, "r²SCAN+rVV10": 5.17, "optB88-vdW": 5.32, "BEEF-vdW": 5.23}, "tilt_of_each_tail_degrees": [49], "thickness_Å": 11.5, "gauche_bonds_within_the_cell's_tails": 0, "each_molecule's_bonds_to_the_face_Å": ["S–Ru 2.30, S–Ru 2.31, S–Ru 2.35"], "packings_relaxed_with_the_potential": 68, "DFT's_other_packings_above_it_eV_per_molecule": [0.04, 0.05]}], "between_the_densities": {"molecules_per_nm²_with_the_lowest_energy_per_molecule": {"rev-vdW-DF2": 3.97, "r²SCAN+rVV10": 3.97, "optB88-vdW": 4.54, "BEEF-vdW": 5.29}, "one_density_is_within_0.05_eV_of_the_lowest_in_every_method": false, "energy_of_each_added_molecule_eV": {"from 3.97 to 4.54 per nm²": {"rev-vdW-DF2": -3.0, "r²SCAN+rVV10": -3.1, "optB88-vdW": -3.4, "BEEF-vdW": -2.5}, "from 4.54 to 5.29 per nm²": {"rev-vdW-DF2": -2.6, "r²SCAN+rVV10": -2.4, "optB88-vdW": -2.6, "BEEF-vdW": -3.4}}, "note": "An added molecule's energy is a small difference between two layers, which magnifies their errors several times."}, "structure_of_one_layer": {"molecules_per_nm²": 4.54, "cell_Å": [[-9.44, 2.336, 0.0], [0.0, -4.671, 0.0], [0.0, 0.0, 42.0]], "atoms_Å": ["Ru -6.74 -0.78 1.00 held", "Ru -5.39 -1.56 3.13 held", "Ru -6.75 -0.78 5.27", "Ru -5.41 -1.56 7.33", "Ru -8.09 1.56 1.00 held", "Ru -6.74 0.78 3.13 held", "Ru -8.09 1.56 5.26", "Ru -6.75 0.78 7.37", "Ru -4.05 -0.78 1.00 held", "Ru -2.70 -1.56 3.13 held", "Ru -4.06 -0.78 5.27", "Ru -2.71 -1.56 7.34", "Ru -5.39 -3.11 1.00 held", "Ru -4.05 0.78 3.13 held", "Ru -5.40 -3.11 5.26", "Ru -4.08 0.75 7.35", "Ru -1.35 -0.78 1.00 held", "Ru 0.00 -1.56 3.13 held", "Ru -1.34 -0.77 5.28", "Ru 0.01 -1.52 7.31", "Ru -2.70 -3.11 1.00 held", "Ru -1.35 -3.89 3.13 held", "Ru -2.69 -3.12 5.24", "Ru -1.33 -3.92 7.37", "Ru 0.00 -3.11 1.00 held", "Ru -8.09 -1.56 3.13 held", "Ru 0.00 -3.13 5.28", "Ru -8.09 -1.54 7.39", "S -2.75 1.55 9.04", "C -3.02 1.73 10.85", "C -4.22 2.60 11.18", "C -4.20 2.97 12.66", "C -5.34 3.88 13.10", "C -5.19 4.30 14.57", "C -6.31 5.19 15.09", "C -6.11 5.61 16.55", "C -7.29 6.38 17.13", "C -7.08 6.80 18.60", "C -8.37 7.18 19.27", "C -8.59 8.28 19.98", "H -3.11 0.71 11.25", "H -2.08 2.18 11.23", "H -4.19 3.51 10.55", "H -5.15 2.07 10.90", "H -4.21 2.05 13.27", "H -3.24 3.47 12.89", "H -5.37 4.78 12.46", "H -6.31 3.37 12.95", "H -4.22 4.81 14.70", "H -5.14 3.39 15.20", "H -6.40 6.09 14.45", "H -7.28 4.66 15.00", "H -5.94 4.71 17.16", "H -5.18 6.21 16.63", "H -8.19 5.74 17.07", "H -7.50 7.28 16.52", "H -6.63 5.94 19.14", "H -6.35 7.62 18.67", "H -9.19 6.45 19.16", "H -7.81 9.03 20.14", "H -9.55 8.48 20.46", "S -7.35 -0.40 9.33", "C -8.79 0.32 10.26", "C -8.36 1.25 11.39", "C -9.58 1.71 12.19", "C -9.27 2.65 13.36", "C -10.52 3.05 14.14", "C -10.24 3.97 15.33", "C -11.50 4.38 16.08", "C -11.22 5.26 17.30", "C -12.49 5.68 18.05", "C -12.20 6.57 19.22", "C -12.51 6.29 20.49", "H -9.46 0.88 9.56", "H -9.36 -0.55 10.63", "H -7.65 0.73 12.05", "H -7.82 2.12 10.96", "H -10.30 2.20 11.50", "H -10.11 0.82 12.59", "H -8.55 2.16 14.04", "H -8.76 3.56 12.98", "H -11.04 2.14 14.49", "H -11.24 3.55 13.46", "H -9.55 3.46 16.03", "H -9.71 4.88 14.98", "H -12.19 4.91 15.39", "H -12.05 3.47 16.40", "H -10.67 6.16 16.98", "H -10.54 4.72 17.99", "H -13.15 6.22 17.33", "H -13.04 4.79 18.38", "H -11.66 7.50 19.00", "H -13.04 5.37 20.75", "H -12.25 6.97 21.31"]}, "run_times": ["rev-vdW-DF2 relaxation of a molecule in VASP, with the learned potential PET-MAD-S choosing the steps, 4 runs (34 atoms): 273 to 756 s each on 32 vCPUs (AMD EPYC).", "single points of a molecule in VASP, in rev-vdW-DF2, optB88-vdW, BEEF-vdW (34 atoms): 406 s on 32 vCPUs (AMD EPYC).", "single points of a molecule in VASP, in r²SCAN+rVV10 (34 atoms): 473 s on 32 vCPUs (Intel Xeon).", "rev-vdW-DF2 relaxation of a molecule in VASP, with the learned potential PET-MAD-S choosing the steps (2 atoms): 160 s on 8 vCPUs (AMD EPYC).", "single points of a molecule in VASP, in rev-vdW-DF2, optB88-vdW, BEEF-vdW (2 atoms): 206 s on 8 vCPUs (AMD EPYC).", "single points of a molecule in VASP, in r²SCAN+rVV10 (2 atoms): 183 s on 8 vCPUs (AMD EPYC).", "search over packings with the learned potential PET-MAD-S and D3, 2 runs (45 to 49 atoms): 187 to 321 s each on 16 vCPUs (AMD EPYC).", "rev-vdW-DF2 relaxation in VASP, with the learned potential PET-MAD-S choosing the steps, 14 runs (12 to 49 atoms): 791 to 3,980 s each on 16 vCPUs (AMD EPYC, Intel Xeon).", "single points in VASP, in rev-vdW-DF2, optB88-vdW, BEEF-vdW, 7 runs (12 to 49 atoms): 1,939 to 6,233 s each on 16 vCPUs (AMD EPYC).", "single points in VASP, in r²SCAN+rVV10, 6 runs (12 to 94 atoms): 1,396 to 9,859 s each on 32 vCPUs (AMD EPYC, Intel Xeon).", "single points in VASP, in rev-vdW-DF2, with spin, 2 runs (45 to 49 atoms): 971 to 1,366 s each on 16 vCPUs (AMD EPYC).", "search over packings with the learned potential PET-MAD-S and D3 (94 atoms): 459 s on 32 vCPUs (AMD EPYC).", "rev-vdW-DF2 relaxation in VASP, with the learned potential PET-MAD-S choosing the steps, 3 runs (94 atoms): 2,589 to 6,095 s each on 32 vCPUs (AMD EPYC, Intel Xeon).", "single points in VASP, in rev-vdW-DF2, optB88-vdW, BEEF-vdW (94 atoms): 3,665 s on 32 vCPUs (Intel Xeon).", "single points in VASP, in rev-vdW-DF2, with spin (94 atoms): 1,935 s on 32 vCPUs (AMD EPYC)."]}